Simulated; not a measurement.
{"formula": "Ta3WMn8", "space_group": "P1", "property": "Bader charges", "method": {"name": "r²SCAN, with Bader's analysis of the density", "program": "our DFT code", "known_error": "In our tests on over 100 crystals, our DFT code's and VASP's mean charges of an element differed by 0.01 e in the median, and by about 0.3 e at most, in perchlorates, where our DFT code's match a calculation with all the electrons."}, "notes": ["Sites are numbered by element in the order of the structure's list, and are given only where an element's atoms differ by 0.05 e or more.", "A Bader charge is not an oxidation state: in a salt it's usually smaller, and in an alloy it also counts how the atoms share the space.", "Our own script averages the atoms' charges, and gives any maximum of the density on a bond between two like atoms of a non-metal or metalloid to those atoms.", "Electrons between the atoms, as in an electride, count as an atom's unless the density has a maximum there.", "The values leave out spin–orbit coupling.", "The remaining notes are on the crystal's structure and ground state.", "r²SCAN can give a metal moments that are too large, or that the real one lacks, and can choose the wrong order."], "caution": "The crystal's structure or ground state is in some doubt; see the notes after the results.", "values": {"mean_charges_e": {"Ta": 0.74, "W": -0.28, "Mn": -0.24}, "charges_of_unlike_sites_e": {"Ta1": 0.81, "Ta2": 0.67, "Ta3": 0.73, "Mn1": -0.24, "Mn2": -0.24, "Mn3": -0.3, "Mn4": -0.31, "Mn5": -0.11, "Mn6": -0.26, "Mn7": -0.25, "Mn8": -0.22}, "mean_basin_volumes_Å3": {"Ta": 15.7, "W": 18.7, "Mn": 12.6}}, "structure": {"cell": {"a": 4.911, "b": 4.914, "c": 7.967, "alpha": 89.97, "beta": 89.89, "gamma": 60.07}, "sites": [["Ta", "1a", 0, 0, 0], ["Ta", "1a", 0, 0, 0.3748], ["Ta", "1a", 0.3338, 0.3323, 0.5106], ["W", "1a", 0.33, 0.3357, 0.8769], ["Mn", "1a", 0.0485, 0.478, 0.1884], ["Mn", "1a", 0.3412, 0.8149, 0.6905], ["Mn", "1a", 0.5197, 0.9925, 0.1908], ["Mn", "1a", 0.5236, 0.4836, 0.1895], ["Mn", "1a", 0.6669, 0.6666, 0.9404], ["Mn", "1a", 0.6707, 0.663, 0.4399], ["Mn", "1a", 0.8492, 0.8116, 0.691], ["Mn", "1a", 0.8533, 0.2887, 0.691]], "relaxed_in": "r²SCAN", "starting_structure": "a guess, made by putting other elements into another crystal's structure, and relaxing or resizing it with learned potentials"}, "ground_state": {"method": "r²SCAN", "program": "our DFT code", "energy_above_hull_meV_per_atom": 46, "magnetic_order": "ferrimagnetic"}, "notes_on_the_results": {"notes": ["The remaining notes are on the crystal's structure and ground state.", "The crystal's relaxation began in space group P3m1 with 12 atoms in the primitive cell, and didn't keep that symmetry.", "Against the structure on which the magnetic orders were first compared, the lowest one's relaxation strains the crystal by up to 2.0% and shifts atoms by up to 0.13 Å."]}, "run_times": {"this_property": ["Our DFT code, r²SCAN single point with Bader charges (12 atoms, 700 k-points, spin-polarised): 5.7 min on 16 vCPUs (AMD EPYC)."]}}